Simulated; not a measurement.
{"property": "nucleation of a metal on a surface: a small cluster, flat against heaped", "metal": "Sb", "atoms": 4, "substrate": "bare RuAl(110)", "series": ["Sb clusters on bare RuAl(110), by the number of atoms", "Clusters of 4 atoms on bare RuAl(110), by the metal", "Clusters of 4 Sb atoms, by the substrate"], "slab": "The slab was cut from the bulk crystal, with 4 atomic layers. The lowest 2 are held at the bulk's places. Its cell has 64 atoms. In r²SCAN+rVV10 this slab is slightly lower with weak magnetic moments, which may be an artefact of the functional.", "method": "Plane-wave PAW DFT, with a dipole correction, a 3×3 k-mesh and 0.15 eV of Gaussian smearing, from which the energies are extrapolated to none. PBEsol (cutoff 420 eV) chose the structures. r²SCAN+rVV10 (450 eV) and RPBE (420 eV) relaxed those again wherever they give a value, with no wider search. All are on r²SCAN+rVV10's lattice. In the DFT code each final energy had a search for lower electronic states with collinear spins, which doesn't try every magnetic order. There is no spin–orbit, zero-point or thermal term, and no vibrations were calculated. The free atom is in each method's lowest state, which needn't be the real atom's.", "search": "The learned potentials PET-MAD-S v1.6.0 and PET-OMat-S v1.0.0 (with D3) and a third one relaxed 486 random, grown and altered starts, and any that split or came within 4.3 Å of its periodic image was dropped. PBEsol at 420 eV on a 2×2 k-mesh shifted off Γ began to relax 15 of their low structures, and went on with 5, of which 4 had the full settings. A potential also chose some of the relaxations' steps, but every structure here ends on DFT's own forces (at most 0.06 eV/Å, or 0.08 in the other relaxed methods).", "definitions": "A cluster is heaped if an atom sits on top of others, or stands over 1.2 Å above one and clearly further from the slab, so an upright one counts. Any other is called flat, and can be tilted, puckered or even three-dimensional. Either may be a saddle. One under which a bond of the slab has parted counts apart, as reacted. Reactions, alloying and defects weren't searched for. But for their difference, the energies are of the lower of flat and heaped, and a positive binding is a gain.", "known_errors": "This method missed our own marks against measurements. In r²SCAN+rVV10, dimers' binding on metals had a median error of 47% (0.09 eV; always guessing the measured median gives 34%), too strong in 6 of 14, with the right sign in 10 of 11 changes over 0.1 eV. Lone atoms' binding, nearly all on metals, had a median error of 26% (0.53 eV; always guessing the measured median gives 15%), too strong in 21 of 26, with the right sign in 48 of 62 changes over 0.1 eV. Whether the flat cluster of six is the lower gave the observed wetting in 50 of 59 pairs, and wrongly said 'wets' in 9 and 'does not wet' in 0, while guessing that metals alone are wetted gets 50. No nitride, silica or passivated face was among these. A search of twice the effort from another seed, on 25 random pairs of this sort, ended over 0.1 eV lower for 8 of 129 structures and as much higher for 1 (by at most 1.2 eV, or 11% of that one's binding against free atoms). It found 6 forms that the first hadn't, and missed 3. With a denser mesh (and a metal one layer thicker) or a wider sheet, the binding per atom of 12 clusters of four against free atoms moved by at most 0.09 eV (2%). Heaped less flat moved by at most 0.11 eV (10% of its mean size), but for one case whose new search missed the lowest heap, by 2.0 eV.", "doubts": ["Some of these results are doubtful; see the notes after them."], "energies_eV": {"heaped less flat, for the whole cluster (positive if flat is lower)": {"PBEsol": 2.51, "r²SCAN+rVV10": 2.56, "RPBE": 2.12}, "binding per atom, against lone adatoms": {"PBEsol": 0.04, "r²SCAN+rVV10": 0.02, "RPBE": 0.02}, "binding of the last atom, against a lone adatom": {"PBEsol": 0.13, "r²SCAN+rVV10": 0.07, "RPBE": 0.09}, "binding per atom, against free atoms": {"PBEsol": 4.65, "r²SCAN+rVV10": 4.36, "RPBE": 3.62}, "binding against two clusters, of 2 and 2 atoms": {"PBEsol": 0.0, "r²SCAN+rVV10": 0.01, "RPBE": 0.01}}, "agreement_on_the_sign": {"heaped less flat, for the whole cluster (positive if flat is lower)": "all 3 methods agree", "binding per atom, against lone adatoms": "too close to tell, as a value is within 0.04 eV of zero"}, "structures_in_PBEsol": {"surface_cell_ang": [[11.91, 0.0], [-5.95, 8.42]], "flat": {"shape": "planar", "raised_atoms": 0, "distances_between_neighbours_ang": [3.21, 3.21, 3.35, 3.35], "each_atom's_nearest_in_the_slab_ang": ["Ru 2.60, Ru 2.67, Al 2.79", "Ru 2.60, Ru 2.67, Al 2.79", "Ru 2.60, Ru 2.67, Al 2.79", "Ru 2.60, Ru 2.67, Al 2.79"], "heights_over_the_clean_slab's_highest_atom_but_H_ang": [2.16, 2.16, 2.16, 2.16], "largest_move_of_a_slab_atom_but_H_ang": 0.17, "bader_charge_e": 0.0, "atoms'_Hirshfeld_moments_muB": [0.0, 0.0, 0.0, 0.0], "moment_of_the_cell_muB": 0.0, "work_function_eV": 4.66, "binding_within_the_cluster_lifted_off_and_frozen_eV": 5.99, "binding_of_that_frozen_cluster_to_the_slab_eV": 12.6, "distance_to_its_periodic_image_ang": 5.8, "atoms_from_its_middle_ang": ["Sb 1.68 -1.61 0.00", "Sb -1.68 -1.61 0.00", "Sb -1.68 1.61 0.00", "Sb 1.68 1.61 0.00"], "nearest_slab_atoms_ang": ["Ru 3.07 2.13 -2.14", "Ru -3.07 -2.13 -2.14", "Ru -3.07 2.13 -2.14", "Ru 3.07 -2.13 -2.14", "Ru 0.00 2.12 -2.02", "Ru 0.00 -2.12 -2.02", "Al 1.50 0.00 -2.27", "Al -1.50 0.00 -2.27", "Al -1.48 4.19 -2.14", "Al 1.48 -4.19 -2.14", "Al 1.48 4.19 -2.14", "Al -1.48 -4.19 -2.14"]}, "heaped": {"shape": "three-dimensional", "raised_atoms": 1, "distances_between_neighbours_ang": [2.84, 2.84, 2.93, 3.27, 3.27], "each_atom's_nearest_in_the_slab_ang": ["Ru 2.56, Ru 2.67", "Ru 2.57, Ru 2.67", "Al 3.97", "Al 2.62, Ru 2.91, Ru 2.91"], "heights_over_the_clean_slab's_highest_atom_but_H_ang": [2.19, 2.19, 3.95, 2.22], "largest_move_of_a_slab_atom_but_H_ang": 0.26, "bader_charge_e": 0.01, "atoms'_Hirshfeld_moments_muB": [0.0, 0.0, 0.0, 0.0], "moment_of_the_cell_muB": 0.0, "work_function_eV": 4.54, "binding_within_the_cluster_lifted_off_and_frozen_eV": 7.91, "binding_of_that_frozen_cluster_to_the_slab_eV": 8.16, "distance_to_its_periodic_image_ang": 7.1, "atoms_from_its_middle_ang": ["Sb -0.61 2.23 -0.45", "Sb -0.61 -2.23 -0.45", "Sb -0.58 0.00 1.31", "Sb 1.79 0.00 -0.41"], "nearest_slab_atoms_ang": ["Ru -1.95 2.14 -2.63", "Ru -1.95 -2.14 -2.63", "Al 2.74 0.00 -2.86", "Ru 1.17 -2.00 -2.43", "Ru 1.16 2.00 -2.43", "Al -0.33 4.20 -2.68", "Al -0.32 -4.21 -2.68", "Al -0.45 0.00 -2.66"]}}, "lone_adatom": {"binding_against_the_free_atom_eV": {"PBEsol": 4.6, "r²SCAN+rVV10": 4.35, "RPBE": 3.59}, "in_PBEsol": {"each_atom's_nearest_in_the_slab_ang": ["Ru 2.55, Ru 2.55"], "heights_over_the_clean_slab's_highest_atom_but_H_ang": [2.05], "largest_move_of_a_slab_atom_but_H_ang": 0.11, "bader_charge_e": 0.04, "atoms'_Hirshfeld_moments_muB": [0.0], "moment_of_the_cell_muB": 0.0, "work_function_eV": 4.64}}, "free_atom's_unpaired_electrons": {"PBEsol": 3.0, "r²SCAN+rVV10": 3.0, "RPBE": 3.0}, "clean_slab_in_PBEsol": {"work_function_eV": 4.78}, "other_runs": "Those of the lone adatom, the clean slab and the other references are in this pair's record of two atoms, and each smaller cluster's in its own.", "notes_on_the_results": {"doubts": ["The program questioned the state or energy of the heaped cluster of 3 in r²SCAN+rVV10 (unconfirmed_state), the flat cluster in r²SCAN+rVV10 (unconfirmed_state) and the clean slab in r²SCAN+rVV10 (lower_energy_magnetic_state).", "The clean slab is magnetic in r²SCAN+rVV10, which may be an artefact, and the energies there include whatever of that magnetism the metal quenches."]}, "run_times": ["relaxations with a learned potential, and not DFT, 5 runs (68 atoms): 1 to 17 s each on one shared H100.", "search for a cluster's structures on the learned potential PET-MAD-S v1.6.0 (68 atoms): 344 s on 8 vCPUs (AMD EPYC).", "search for a cluster's structures on the learned potential PET-OMat-S v1.0.0 (68 atoms): 255 s on 8 vCPUs (Intel Xeon).", "PBEsol points of a first look at a cluster, in the DFT code, 8 runs (68 atoms): 9 to 12 s each on one H100.", "PBEsol points of a first look at a cluster (first steps chosen on PET-MAD-S v1.6.0, corrected to them), in the DFT code, 4 runs (68 atoms): 18 to 24 s each on one H100.", "PBEsol points of a first look at a cluster (first steps chosen on PET-OMat-S v1.0.0, corrected to them), in the DFT code, 3 runs (68 atoms): 15 to 18 s each on one H100.", "PBEsol points that relax a cluster, with the search for lower states (first steps chosen on PET-MAD-S v1.6.0, corrected to them), in the DFT code (68 atoms): 44 s on one H100.", "PBEsol points that relax a cluster, with the search for lower states (first steps chosen on PET-OMat-S v1.0.0, corrected to them), in the DFT code, 2 runs (68 atoms): 31 to 35 s each on one H100.", "PBEsol points that relax a cluster, with the search for lower states, in the DFT code (68 atoms): 18 s on one H100.", "r²SCAN+rVV10 points that relax a cluster, with the search for lower states (first steps chosen on PET-MAD-S v1.6.0, corrected to them), in the DFT code (68 atoms): 53 s on one H100.", "RPBE points that relax a cluster, with the search for lower states (first steps chosen on PET-MAD-S v1.6.0, corrected to them), in the DFT code (68 atoms): 27 s on one H100.", "PBEsol single points of a cluster lifted off its slab, with the search for lower states, in the DFT code, 2 runs (4 atoms): 10 s each on one H100.", "r²SCAN+rVV10 points that relax a cluster, with the search for lower states (first steps chosen on PET-OMat-S v1.0.0, corrected to them), in the DFT code (68 atoms): 58 s on one H100.", "RPBE points that relax a cluster, with the search for lower states (first steps chosen on PET-OMat-S v1.0.0, corrected to them), in the DFT code (68 atoms): 29 s on one H100."]}